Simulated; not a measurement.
{"material": "Fd-3m Si(100) on P-4m2 InGaAs₂(001) [zincblende (100)]", "family": "junctions of semiconductors and insulators", "design": {"substrate": "InGaAs2", "film": "Si", "fit": 1}, "method": "One abrupt interface between two stoichiometric slabs in vacuum, at 0 K, with the film strained to the substrate. Indices are on the axes of each space group's standard setting. Each crystal was relaxed beforehand in r²SCAN+rVV10 in VASP. The learned potential PET-MAD ranked its faces and endings, and with D3 chose the arrangement, and but for magnetic metals and some other magnets set the film's thinning and inner displacements and each slab's far face, which DFT holds as they are. r²SCAN+rVV10 in our DFT code (PAW, 480 eV, dipole correction) relaxed up to 6 Å on each side of the interface, and the same atoms of each slab alone, for up to three pairs of endings. The values are those of the pair with the highest work of separation less the cost of its two cuts, which is the potential's less what the bare slabs gain in DFT. A further search with PET-MAD and D3 then tried InGaAs₂(001) with endings that keep alternate atoms of a plane, as on a chessboard. Its best pair of endings was relaxed in the same way, with its next if that was within 0.5 J/m², unless the potential put them over 1.5 J/m² behind the first search's best. They're ranked against single points of the first search's leading pair on that build, whose relaxed bare film they use where they share it. In that ranking the cuts' costs are from the bare slabs' DFT energies. Any lead of under 0.4 J/m² then counts as a tie, as does one against a further pair that rests on the cost of a slab whose two faces are unlike. Band edges are those of the unstrained bulk crystals in HSE06, plus any spin–orbit shift, lined up by the atoms' potentials in each slab's middle, and followed to the interface along any field there. The spin–orbit shifts of InGaAs₂ are from r²SCAN in VASP.", "check_against_measurements": {"summary": "The valence offsets were compared with published measurements on 103 pairs, whatever face was measured, and the conduction offsets on 40, many of them derived from measured gaps. They were 0.91 and 0.93 eV off (root mean square). Half of the valence offsets were within 0.38 eV, but 19 missed by over 1 eV, and the worst by 3.9 eV. Sorted afterwards, those with a face that is said to be made neutral by a partly filled plane, or with a warning of a field, did no better than predicting no change, and those with a gap of over 6 eV were about 1.2 eV off. The work and the dipole are unchecked. About a fifth of the library was added after this comparison: most of its magnets, ordered alloys and semimetals, every crystal of over 24 atoms, and those with Pr, Nd or a noble gas.", "properties": {"valence offset": {"bar": "missed, with a mean error in a change of 0.92 eV, against a bar of 0.35 and 1.76 for predicting no change", "least_change_taken_as_resolved": "0.95 eV"}, "conduction offset": {"bar": "missed, with a mean error in a change of 0.70 eV, against a bar of 0.35 and 1.42 for predicting no change", "least_change_taken_as_resolved": "0.95 eV"}}}, "known_limit": "Our DFT code often warns that a k-mesh, which is shifted off Γ, lacks the crystal's symmetry. For 107 bulk crystals with that warning, the HSE06 gaps were within 0.1 eV of VASP's. Its effect on the slabs is untested.", "warnings": ["Under this face, InGaAs₂'s ordered cell has planes with unlike shares of In and Ga, where a random alloy's are alike. So its bare levels and the values belong to this ordering and ending, and needn't be the alloy's.", "InGaAs₂ is a small ordered cell, which stands for a crystal whose mixed atoms are usually disordered. Its gap and band edges may differ from a random one's by a few tenths of an eV.", "Nothing tests how far the two crystals would react in time, or whether this interface could be grown. Other faces, endings or oxygen contents can give very different values."], "caution": "Some of these results are doubtful; see the notes after them.", "substrate": {"formula": "InGaAs2", "space_group": "P-4m2", "lattice_lengths_A": [4.129, 4.129, 5.929], "face": "(001)", "cells_in_the_ending": 2, "outer_planes_before_relaxing": "As, Ga₂ at 1.4 Å, As₂ at 2.7 Å", "on_the_relaxed_bare_face": "each element's outermost atom lies at a depth of 0.0 Å for As, 1.8 Å for Ga and 4.6 Å for In", "hse06_gap_eV": 0.56, "r2scan_rvv10_gap_without_spin_orbit_coupling_eV": 0.33, "spin_orbit_coupling_included": true, "bare_ionisation_energy_eV": null, "bare_electron_affinity_eV": null}, "film": {"formula": "Si", "space_group": "Fd-3m", "lattice_lengths_A": [5.431, 5.431, 5.431], "face": "(100)", "cells_in_the_ending": 1, "outer_planes_before_relaxing": "Si, Si at 1.4 Å, Si at 2.7 Å", "note": "The lattice lengths are the unstrained crystal's, and the bare levels the strained film's.", "hse06_gap_eV": 1.12, "r2scan_rvv10_gap_without_spin_orbit_coupling_eV": 0.73, "spin_orbit_coupling_included": false, "bare_ionisation_energy_eV": 5.1, "bare_electron_affinity_eV": 3.98}, "fit": "5 cells of Si(100) on 4 of InGaAs₂(001), with [01-3] along [010], in 68.2 Å² and 159 atoms; the film is strained by −3.8% and −3.8% in the plane and +3.4% along its normal", "values": {"valence_offset_eV": 0.08, "conduction_offset_eV": 0.64, "work_of_separation_J_per_m2": null, "shortest_distance_across_A": 2.34, "interface_dipole_eV": null, "alignment": "between types I and II, as the two valence edges are nearly level"}, "standard_errors": {"work_of_separation_J_per_m2": null, "valence_offset_eV": 0.21, "conduction_offset_eV": 0.21, "interface_dipole_eV": null, "shortest_distance_across_A": 0.05}, "definitions": {"valence_offset_eV": "The film's valence edge less the substrate's.", "conduction_offset_eV": "The film's conduction edge less the substrate's.", "work_of_separation_J_per_m2": "The energy to part the interface into two relaxed slabs, with the film still strained.", "shortest_distance_across_A": "The shortest distance between an atom of the substrate and one of the film.", "interface_dipole_eV": "How far joining raises the film's levels against the substrate's, from where a common vacuum level puts them.", "standard_errors": "Rough allowances for tied endings, a field in a slab, charge in r²SCAN's bands or a semimetal's gap on the k-mesh. They aren't statistical, and leave out the method's own error."}, "search": ["InGaAs₂(001) is made neutral by a partly filled outer plane, and ends, before relaxing and in 2 cells of its face, in As, Ga₂ at 1.4 Å, As₂ at 2.7 Å", "Si ends, before relaxing and in one cell of its face, in Si, Si at 1.4 Å, Si at 2.7 Å", "InGaAs₂'s indices are on its ordered cell's axes, and its (001) is the (100) face of its parent zincblende", "the far face of Si, away from the interface, is capped with hydrogen, which the count of atoms includes"], "other_endings": null, "bonding": "shortest distance across 2.34 Å (Si–As, the film's atom first); contacts within 1.17 times their covalent radii and 0.7 Å of both atoms' shortest: Si–As 5.9 per nm² at 2.34–2.45 Å, Si–Ga 5.9 per nm² at 2.41–2.45 Å", "structure": {"cell_A": [[0.0, 8.257, 0.0], [-8.257, 0.0, 0.0], [0.0, 0.0, 64.0]], "symbols": "As In In As As Ga Ga As As In In As As Ga Ga As As In In As As Ga Ga As As In In As As Ga Ga As As In In As As Ga Ga As As In In As As Ga Ga As As In In As As Ga Ga As As In In As As Ga Ga As Si Si Si Si Si Si Si Si Si Si Si Si Si Si Si Si Si H H Si Si Si Si Si Si Si Si Si Si Si Si Si Si Si Si Si H H Si Si Si Si Si Si Si Si Si Si Si Si Si Si Si Si Si H H Si Si Si Si Si Si Si Si Si Si Si Si Si Si Si Si Si H H Si Si Si Si Si Si Si Si Si Si Si Si Si Si Si Si Si H H", "substrate_atoms": 64, "positions_from_the_learned_potential_A": [[-6.19, 4.07, 7.72], [-0.45, 0.01, 9.66], [-7.82, 4.13, 9.65], [-0.0, 6.2, 11.21], [-0.01, 2.07, 11.21], [-2.07, 6.17, 12.59], [-2.07, 2.08, 12.59], [-6.19, 4.13, 13.95], [-2.06, 4.13, 13.95], [0.0, 0.0, 15.55], [0.0, 4.13, 15.55], [0.0, 6.19, 17.16], [0.0, 2.06, 17.16], [-2.06, 6.19, 18.52], [-2.06, 2.06, 18.52], [-6.19, 4.13, 19.88], [-2.06, 4.13, 19.88], [0.0, 0.0, 21.48], [0.0, 4.13, 21.48], [0.0, 6.19, 23.08], [0.0, 2.06, 23.08], [-2.06, 6.19, 24.45], [-2.06, 2.06, 24.45], [-6.19, 4.13, 25.81], [-2.06, 4.13, 25.81], [-8.24, 8.17, 27.45], [-0.0, 3.98, 27.39], [-7.74, 6.0, 28.96], [-0.43, 1.97, 29.06], [-1.57, 6.22, 30.19], [-2.64, 1.97, 30.45], [-2.4, 4.27, 31.35], [-2.07, 8.2, 7.72], [-4.58, 4.14, 9.66], [-3.69, 0.0, 9.65], [-4.13, 2.07, 11.21], [-4.13, 6.2, 11.21], [-6.2, 2.05, 12.59], [-6.2, 6.21, 12.59], [-2.06, 0.0, 13.95], [-6.19, 0.0, 13.95], [-4.13, 4.13, 15.55], [-4.13, 0.0, 15.55], [-4.13, 2.06, 17.16], [-4.13, 6.19, 17.16], [-6.19, 2.06, 18.52], [-6.19, 6.19, 18.52], [-2.06, 0.0, 19.88], [-6.19, 0.0, 19.88], [-4.13, 4.13, 21.48], [-4.13, 0.0, 21.48], [-4.13, 2.06, 23.08], [-4.13, 6.19, 23.08], [-6.19, 2.06, 24.45], [-6.19, 6.19, 24.45], [-2.06, 0.0, 25.81], [-6.19, 0.0, 25.81], [-4.13, 4.28, 27.44], [-4.15, 0.15, 27.34], [-4.55, 2.15, 28.99], [-3.76, 6.44, 28.96], [-6.63, 2.01, 30.38], [-5.64, 6.19, 30.54], [-6.78, 8.12, 31.66], [-1.29, 3.81, 54.88], [-2.8, 4.94, 53.54], [-1.96, 6.59, 52.15], [-0.33, 5.73, 50.75], [-1.15, 4.08, 49.35], [-2.8, 4.91, 47.95], [-1.98, 6.56, 46.54], [-0.33, 5.73, 45.14], [-1.15, 4.08, 43.74], [-2.8, 4.91, 42.33], [-1.98, 6.56, 40.93], [-0.33, 5.73, 39.53], [-1.15, 4.08, 38.12], [-2.84, 4.87, 36.72], [-2.08, 6.56, 35.33], [-0.38, 5.91, 33.94], [-0.74, 3.88, 32.96], [-1.96, 2.49, 55.05], [-1.07, 4.25, 56.28], [-2.95, 0.51, 54.88], [-4.45, 1.64, 53.54], [-3.62, 3.28, 52.15], [-1.98, 2.43, 50.75], [-2.8, 0.78, 49.35], [-4.45, 1.6, 47.95], [-3.63, 3.26, 46.54], [-1.98, 2.43, 45.14], [-2.8, 0.78, 43.74], [-4.45, 1.6, 42.33], [-3.63, 3.26, 40.93], [-1.98, 2.43, 39.53], [-2.8, 0.78, 38.12], [-4.46, 1.57, 36.72], [-3.7, 3.22, 35.33], [-1.94, 2.32, 34.13], [-2.39, 0.71, 32.53], [-3.61, 7.45, 55.05], [-2.72, 0.94, 56.28], [-6.25, 2.16, 54.88], [-7.75, 3.29, 53.54], [-6.92, 4.93, 52.15], [-5.28, 4.08, 50.75], [-6.11, 2.43, 49.35], [-7.76, 3.26, 47.95], [-6.93, 4.91, 46.54], [-5.28, 4.08, 45.14], [-6.11, 2.43, 43.74], [-7.76, 3.26, 42.33], [-6.93, 4.91, 40.93], [-5.28, 4.08, 39.53], [-6.11, 2.43, 38.12], [-7.73, 3.29, 36.69], [-6.93, 5.07, 35.32], [-5.34, 4.13, 33.92], [-6.82, 2.94, 32.58], [-6.91, 0.84, 55.05], [-6.03, 2.6, 56.28], [-7.9, 7.12, 54.88], [-1.14, 8.24, 53.54], [-0.31, 1.63, 52.15], [-6.93, 0.78, 50.75], [-7.76, 7.38, 49.35], [-1.15, 8.21, 47.95], [-0.33, 1.6, 46.54], [-6.93, 0.78, 45.14], [-7.76, 7.38, 43.74], [-1.15, 8.21, 42.33], [-0.33, 1.6, 40.93], [-6.93, 0.78, 39.53], [-7.76, 7.38, 38.12], [-1.18, 8.14, 36.76], [-0.26, 1.48, 35.41], [-6.84, 0.93, 33.83], [-0.7, 7.42, 32.11], [-0.3, 5.79, 55.05], [-7.68, 7.55, 56.28], [-4.6, 5.46, 54.88], [-6.1, 6.59, 53.54], [-5.27, 8.24, 52.15], [-3.63, 7.39, 50.75], [-4.45, 5.73, 49.35], [-6.11, 6.56, 47.95], [-5.28, 8.21, 46.54], [-3.63, 7.38, 45.14], [-4.45, 5.73, 43.74], [-6.11, 6.56, 42.33], [-5.28, 8.21, 40.93], [-3.63, 7.38, 39.53], [-4.45, 5.73, 38.12], [-6.06, 6.65, 36.72], [-5.22, 8.24, 35.2], [-3.61, 7.35, 33.73], [-4.27, 5.47, 32.41], [-5.26, 4.14, 55.05], [-4.37, 5.9, 56.28]], "relaxed_positions_A": [[-6.19, 4.07, 7.72], [-0.45, 0.01, 9.66], [-7.82, 4.13, 9.65], [-0.0, 6.2, 11.21], [-0.01, 2.07, 11.21], [-2.07, 6.17, 12.59], [-2.07, 2.08, 12.59], [-6.19, 4.13, 13.95], [-2.06, 4.13, 13.95], [0.0, 0.0, 15.55], [0.0, 4.13, 15.55], [0.0, 6.19, 17.16], [0.0, 2.06, 17.16], [-2.06, 6.19, 18.52], [-2.06, 2.06, 18.52], [-6.19, 4.13, 19.88], [-2.06, 4.13, 19.88], [0.0, 0.0, 21.48], [0.0, 4.13, 21.48], [0.0, 6.19, 23.08], [0.0, 2.06, 23.08], [-2.06, 6.19, 24.45], [-2.06, 2.06, 24.45], [-6.19, 4.13, 25.81], [-2.06, 4.13, 25.81], [-8.24, 8.16, 27.46], [-0.01, 3.98, 27.4], [-7.72, 6.0, 28.96], [-0.42, 1.97, 29.06], [-1.56, 6.23, 30.2], [-2.61, 1.96, 30.45], [-2.39, 4.27, 31.36], [-2.07, 8.2, 7.72], [-4.58, 4.14, 9.66], [-3.69, 0.0, 9.65], [-4.13, 2.07, 11.21], [-4.13, 6.2, 11.21], [-6.2, 2.05, 12.59], [-6.2, 6.21, 12.59], [-2.06, 0.0, 13.95], [-6.19, 0.0, 13.95], [-4.13, 4.13, 15.55], [-4.13, 0.0, 15.55], [-4.13, 2.06, 17.16], [-4.13, 6.19, 17.16], [-6.19, 2.06, 18.52], [-6.19, 6.19, 18.52], [-2.06, 0.0, 19.88], [-6.19, 0.0, 19.88], [-4.13, 4.13, 21.48], [-4.13, 0.0, 21.48], [-4.13, 2.06, 23.08], [-4.13, 6.19, 23.08], [-6.19, 2.06, 24.45], [-6.19, 6.19, 24.45], [-2.06, 0.0, 25.81], [-6.19, 0.0, 25.81], [-4.13, 4.27, 27.45], [-4.15, 0.15, 27.36], [-4.55, 2.15, 28.99], [-3.76, 6.43, 28.96], [-6.62, 2.02, 30.39], [-5.64, 6.17, 30.56], [-6.73, 8.12, 31.65], [-1.29, 3.81, 54.89], [-2.79, 4.94, 53.55], [-1.96, 6.58, 52.15], [-0.32, 5.73, 50.76], [-1.15, 4.08, 49.36], [-2.8, 4.9, 47.95], [-1.97, 6.56, 46.55], [-0.32, 5.73, 45.15], [-1.15, 4.08, 43.74], [-2.8, 4.9, 42.34], [-1.97, 6.56, 40.94], [-0.32, 5.73, 39.53], [-1.15, 4.08, 38.13], [-2.83, 4.87, 36.72], [-2.08, 6.55, 35.34], [-0.35, 5.93, 33.97], [-0.74, 3.89, 32.98], [-1.95, 2.49, 55.05], [-1.07, 4.24, 56.29], [-2.94, 0.51, 54.89], [-4.44, 1.63, 53.55], [-3.61, 3.28, 52.15], [-1.97, 2.43, 50.76], [-2.8, 0.78, 49.36], [-4.45, 1.6, 47.95], [-3.62, 3.25, 46.55], [-1.97, 2.43, 45.15], [-2.8, 0.78, 43.74], [-4.45, 1.6, 42.34], [-3.62, 3.25, 40.94], [-1.97, 2.43, 39.53], [-2.8, 0.78, 38.13], [-4.46, 1.56, 36.73], [-3.7, 3.21, 35.35], [-1.94, 2.32, 34.14], [-2.38, 0.7, 32.54], [-3.6, 7.44, 55.05], [-2.72, 0.94, 56.29], [-6.24, 2.16, 54.89], [-7.74, 3.28, 53.55], [-6.91, 4.93, 52.15], [-5.28, 4.08, 50.76], [-6.1, 2.43, 49.36], [-7.75, 3.25, 47.95], [-6.93, 4.9, 46.55], [-5.27, 4.08, 45.15], [-6.1, 2.43, 43.74], [-7.75, 3.25, 42.34], [-6.93, 4.9, 40.94], [-5.27, 4.08, 39.53], [-6.1, 2.43, 38.13], [-7.73, 3.28, 36.69], [-6.92, 5.07, 35.34], [-5.33, 4.1, 33.95], [-6.84, 2.95, 32.6], [-6.9, 0.84, 55.05], [-6.02, 2.59, 56.29], [-7.89, 7.11, 54.89], [-1.14, 8.24, 53.55], [-0.31, 1.63, 52.15], [-6.93, 0.78, 50.76], [-7.75, 7.38, 49.36], [-1.15, 8.21, 47.95], [-0.32, 1.6, 46.55], [-6.93, 0.78, 45.15], [-7.75, 7.38, 43.74], [-1.15, 8.21, 42.34], [-0.32, 1.6, 40.94], [-6.93, 0.78, 39.53], [-7.75, 7.38, 38.13], [-1.18, 8.14, 36.77], [-0.26, 1.48, 35.42], [-6.85, 0.94, 33.84], [-0.66, 7.44, 32.13], [-0.3, 5.79, 55.05], [-7.67, 7.55, 56.29], [-4.59, 5.46, 54.89], [-6.09, 6.59, 53.55], [-5.26, 8.24, 52.15], [-3.62, 7.38, 50.76], [-4.45, 5.73, 49.36], [-6.1, 6.56, 47.95], [-5.27, 8.21, 46.55], [-3.62, 7.38, 45.15], [-4.45, 5.73, 43.74], [-6.1, 6.56, 42.34], [-5.27, 8.21, 40.94], [-3.62, 7.38, 39.53], [-4.45, 5.73, 38.13], [-6.05, 6.65, 36.73], [-5.22, 8.23, 35.2], [-3.61, 7.33, 33.73], [-4.25, 5.43, 32.43], [-5.25, 4.14, 55.05], [-4.37, 5.9, 56.29]], "largest_force_eV_per_A": 0.023}, "notes_on_the_results": {"warnings": ["InGaAs₂'s bare levels, and so the dipole, are those of its partly filled plane, and may be far from a real surface's. So may the line-up, where the crystals hardly bond.", "Alone, the slab of Si has states deep in its gap, as a face that isn't fully reconstructed does. Its bare levels, the dipole and the work may therefore be far from a real surface's, and so may the line-up where the crystals hardly bond.", "The joined cell has rearranged, moving an atom of Si in Si by 1.2 Å, and another search could end elsewhere.", "Alone, the slab of Si has rearranged, moving an atom of Si by 1.2 Å. Its bare levels are that slab's, and the work is measured against it.", "Another arrangement ties with the reported one, so its values could have come first.", "The comparison with measurements was made on an earlier build than this pair's runs, and wasn't repeated on theirs."], "why_null": "Values of bare_ionisation_energy_eV, bare_electron_affinity_eV, work_of_separation_J_per_m2, interface_dipole_eV and other_endings that aren't known to be sound are left out."}, "run_times": ["structure search with the learned potential PET-MAD and D3 (159 atoms): 431 s on 16 vCPUs (AMD EPYC).", "r²SCAN+rVV10 potentials and edges of a bulk crystal in our DFT code, 2 runs (2 to 4 atoms): 5 to 6 s each on 16 vCPUs (AMD EPYC, Intel Xeon).", "HSE06 band edges of a bulk crystal in our DFT code, 2 runs (2 to 4 atoms): 6 to 7 s each on 16 vCPUs (AMD EPYC, Intel Xeon).", "r²SCAN+rVV10 relaxation of a slab in our DFT code, 5 runs (64 to 159 atoms): 75 to 232 s each on 16 vCPUs (Intel Xeon).", "r²SCAN+rVV10 single point of a slab in our DFT code, 5 runs (64 to 159 atoms): 100 to 550 s each on 16 vCPUs (Intel Xeon).", "structure search with the learned potential PET-MAD and D3 (159 atoms): 353 s on 16 vCPUs (Intel Xeon).", "r²SCAN+rVV10 single point of a slab in our DFT code, 6 runs (64 to 159 atoms): 127 to 583 s each on 16 vCPUs (Intel Xeon).", "r²SCAN+rVV10 single point of a slab in our DFT code (95 atoms): 117 s on 8 vCPUs (Intel Xeon).", "potentials and band edges of a bulk crystal in our DFT code, in r²SCAN+rVV10, 2 runs (2 to 4 atoms): 4 to 6 s each on 16 vCPUs (AMD EPYC).", "r²SCAN+rVV10 relaxation of a slab in our DFT code, 2 runs (159 atoms): 324 to 329 s each on 16 vCPUs (Intel Xeon).", "r²SCAN+rVV10 relaxation of a slab in our DFT code, 2 runs (64 atoms): 113 to 187 s each on 8 vCPUs (AMD EPYC, Intel Xeon).", "energies of bare slabs, with their faces cut and relaxed, in the learned potential PET-MAD with D3, 2 runs (64 atoms): 31 to 34 s each on 4 vCPUs (AMD EPYC).", "HSE06 band edges of InGaAs₂, at listed points and over the zone, in our DFT code (4 atoms): 11 s on 16 vCPUs (Intel Xeon).", "HSE06 band edges of Si, at listed points and over the zone, in our DFT code (2 atoms): 7 s on 16 vCPUs (AMD EPYC)."]}